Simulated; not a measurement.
{"series": "Selective deposition: NiCp₂ [bis(cyclopentadienyl)nickel] on a layer of each inhibitor on bare Ru(0001)", "what_changes": "the inhibitor", "about": "These values are gathered from the members' own records, and the series may have further members that aren't given here. A pair of members is compared in the methods that have both. The methods disagree on it if two put it in opposite orders, each by more than any stated margin, and it's otherwise too close to tell if one is within that margin. Signs are counted likewise. A percentage is null where the mean size is within the margin. Agreement between methods doesn't show that they're right.", "quantities": [{"quantity": "the whole precursor's adsorption energy on the full layer, in eV", "methods_and_checks": ["Plane-wave PAW DFT on slabs in the DFT code. Learned potentials proposed the structures, r²SCAN+rVV10 converged them, and any other method is a single point on those. Energies have no zero-point terms. Each member has the fastest of its searched reactions, by transition-state theory at 250 °C and 10 Pa, so the sort can change along the series. A product can fall back until its by-product leaves, or until a further step uses it up, which is assumed to take a second. An H atom that splits off an arriving molecule on a metal is assumed not to return. The layer is one packing in a small periodic cell, on an ideal slab, and a missing molecule repeats in every cell. A real layer has a range of gaps, and boundaries and dirt, and can spread aside to make room. A co-reactant can also change it, as by hydrolysing a silane's remaining ligands. So these numbers don't say whether a real film grows. No barrier in a layer has been checked against a measurement. Forty cases on layers were searched again, from another seed and with twice the effort. In r²SCAN+rVV10, 76 bound states moved by 0.06 eV on average (5% of the binding), and three were lower by 0.2 to 0.9 eV. 126 reactions' tops moved by 0.15 eV (13% of their mean distance from the gas's level): 12 were lower by 0.2 to 1.3 eV, and 14 higher by 0.2 to 1.0. So the fastest rate at 250 °C moved over a hundredfold on 17 of 75 faces. Both searches share their potentials and their rules for sites, and can miss the same path. These are calculated steps on ideal slabs, and no forecast of whether or where a film grows, even where the methods agree. A rule that we built on such steps called 22 of 50 published cases of selective deposition rightly (44%), where always saying “no selectivity” gets 25."], "members": [{"member": "SiMe₃(NMe₂) [(dimethylamino)trimethylsilane]", "r²SCAN+rVV10": -0.52, "rev-vdW-DF2": -0.43, "optB88-vdW": -0.61}, {"member": "aniline", "r²SCAN+rVV10": -0.89, "rev-vdW-DF2": -0.75, "optB88-vdW": -0.95}], "agreement": {"margin": 0.1, "all methods": {"on_each_member's_sign": {"agree": 2, "disagree": 0}, "on_each_pair's_order": {"agree": 1, "disagree": 0}}, "rev-vdW-DF2 against r²SCAN+rVV10": {"on_each_member's_sign": {"agree": 2, "disagree": 0}, "on_each_pair's_order": {"agree": 1, "disagree": 0}, "mean_difference": 0.115, "mean_absolute_difference_as_percent_of_the_mean_size": 16.3, "mean_absolute_difference_in_changes_between_members_as_percent_of_their_mean_size": 13.5}, "optB88-vdW against r²SCAN+rVV10": {"on_each_member's_sign": {"agree": 2, "disagree": 0}, "on_each_pair's_order": {"agree": 1, "disagree": 0}, "mean_difference": -0.075, "mean_absolute_difference_as_percent_of_the_mean_size": 10.6, "mean_absolute_difference_in_changes_between_members_as_percent_of_their_mean_size": 8.1}}}, {"quantity": "the energy of the fastest reaction's top on the full layer, from the reactants, in eV", "methods_and_checks": ["Plane-wave PAW DFT on slabs in the DFT code. Learned potentials proposed the structures, r²SCAN+rVV10 converged them, and any other method is a single point on those. Energies have no zero-point terms. Each member has the fastest of its searched reactions, by transition-state theory at 250 °C and 10 Pa, so the sort can change along the series. A product can fall back until its by-product leaves, or until a further step uses it up, which is assumed to take a second. An H atom that splits off an arriving molecule on a metal is assumed not to return. The layer is one packing in a small periodic cell, on an ideal slab, and a missing molecule repeats in every cell. A real layer has a range of gaps, and boundaries and dirt, and can spread aside to make room. A co-reactant can also change it, as by hydrolysing a silane's remaining ligands. So these numbers don't say whether a real film grows. No barrier in a layer has been checked against a measurement. Forty cases on layers were searched again, from another seed and with twice the effort. In r²SCAN+rVV10, 76 bound states moved by 0.06 eV on average (5% of the binding), and three were lower by 0.2 to 0.9 eV. 126 reactions' tops moved by 0.15 eV (13% of their mean distance from the gas's level): 12 were lower by 0.2 to 1.3 eV, and 14 higher by 0.2 to 1.0. So the fastest rate at 250 °C moved over a hundredfold on 17 of 75 faces. Both searches share their potentials and their rules for sites, and can miss the same path. These are calculated steps on ideal slabs, and no forecast of whether or where a film grows, even where the methods agree. A rule that we built on such steps called 22 of 50 published cases of selective deposition rightly (44%), where always saying “no selectivity” gets 25."], "members": [{"member": "SiMe₃(NMe₂) [(dimethylamino)trimethylsilane]", "note": "NiCp₂ → C₁₀H₉Ni* + H*, by C–H scission. Its top is a constrained structure, and no saddle. Somewhere on its path inhibitors have moved across the face, with no barrier calculated for that.", "r²SCAN+rVV10": 0.2, "rev-vdW-DF2": 0.31, "optB88-vdW": -0.09}, {"member": "aniline", "note": "NiCp₂ → C₁₀H₉Ni* + H*, by C–H scission. Its top is a constrained structure, and no saddle.", "r²SCAN+rVV10": -0.62, "rev-vdW-DF2": -0.53, "optB88-vdW": -0.63}], "agreement": {"margin": 0.1, "all methods": {"on_each_member's_sign": {"agree": 1, "disagree": 0, "too_close_to_tell": 1}, "on_each_pair's_order": {"agree": 1, "disagree": 0}}, "rev-vdW-DF2 against r²SCAN+rVV10": {"on_each_member's_sign": {"agree": 2, "disagree": 0}, "on_each_pair's_order": {"agree": 1, "disagree": 0}, "mean_difference": 0.1, "mean_absolute_difference_as_percent_of_the_mean_size": 24.4, "mean_absolute_difference_in_changes_between_members_as_percent_of_their_mean_size": 2.4}, "optB88-vdW against r²SCAN+rVV10": {"on_each_member's_sign": {"agree": 1, "disagree": 0, "too_close_to_tell": 1}, "on_each_pair's_order": {"agree": 1, "disagree": 0}, "mean_difference": -0.15, "mean_absolute_difference_as_percent_of_the_mean_size": 36.6, "mean_absolute_difference_in_changes_between_members_as_percent_of_their_mean_size": 34.1}}}, {"quantity": "the whole precursor's adsorption energy on the layer with one molecule missing, in eV", "methods_and_checks": ["Plane-wave PAW DFT on slabs in the DFT code. Learned potentials proposed the structures, r²SCAN+rVV10 converged them, and any other method is a single point on those. Energies have no zero-point terms. Each member has the fastest of its searched reactions, by transition-state theory at 250 °C and 10 Pa, so the sort can change along the series. A product can fall back until its by-product leaves, or until a further step uses it up, which is assumed to take a second. An H atom that splits off an arriving molecule on a metal is assumed not to return. The layer is one packing in a small periodic cell, on an ideal slab, and a missing molecule repeats in every cell. A real layer has a range of gaps, and boundaries and dirt, and can spread aside to make room. A co-reactant can also change it, as by hydrolysing a silane's remaining ligands. So these numbers don't say whether a real film grows. No barrier in a layer has been checked against a measurement. Forty cases on layers were searched again, from another seed and with twice the effort. In r²SCAN+rVV10, 76 bound states moved by 0.06 eV on average (5% of the binding), and three were lower by 0.2 to 0.9 eV. 126 reactions' tops moved by 0.15 eV (13% of their mean distance from the gas's level): 12 were lower by 0.2 to 1.3 eV, and 14 higher by 0.2 to 1.0. So the fastest rate at 250 °C moved over a hundredfold on 17 of 75 faces. Both searches share their potentials and their rules for sites, and can miss the same path. These are calculated steps on ideal slabs, and no forecast of whether or where a film grows, even where the methods agree. A rule that we built on such steps called 22 of 50 published cases of selective deposition rightly (44%), where always saying “no selectivity” gets 25."], "members": [{"member": "SiMe₃(NMe₂) [(dimethylamino)trimethylsilane]", "r²SCAN+rVV10": -3.59, "rev-vdW-DF2": -3.53, "optB88-vdW": -3.26}, {"member": "aniline", "r²SCAN+rVV10": -3.29, "rev-vdW-DF2": -3.22, "optB88-vdW": -2.97}], "agreement": {"margin": 0.1, "all methods": {"on_each_member's_sign": {"agree": 2, "disagree": 0}, "on_each_pair's_order": {"agree": 1, "disagree": 0}}, "rev-vdW-DF2 against r²SCAN+rVV10": {"on_each_member's_sign": {"agree": 2, "disagree": 0}, "on_each_pair's_order": {"agree": 1, "disagree": 0}, "mean_difference": 0.065, "mean_absolute_difference_as_percent_of_the_mean_size": 1.9, "mean_absolute_difference_in_changes_between_members_as_percent_of_their_mean_size": 3.3}, "optB88-vdW against r²SCAN+rVV10": {"on_each_member's_sign": {"agree": 2, "disagree": 0}, "on_each_pair's_order": {"agree": 1, "disagree": 0}, "mean_difference": 0.325, "mean_absolute_difference_as_percent_of_the_mean_size": 9.4, "mean_absolute_difference_in_changes_between_members_as_percent_of_their_mean_size": 3.3}}}, {"quantity": "the energy of the fastest reaction's top on the layer with one molecule missing, from the reactants, in eV", "methods_and_checks": ["Plane-wave PAW DFT on slabs in the DFT code. Learned potentials proposed the structures, r²SCAN+rVV10 converged them, and any other method is a single point on those. Energies have no zero-point terms. Each member has the fastest of its searched reactions, by transition-state theory at 250 °C and 10 Pa, so the sort can change along the series. A product can fall back until its by-product leaves, or until a further step uses it up, which is assumed to take a second. An H atom that splits off an arriving molecule on a metal is assumed not to return. The layer is one packing in a small periodic cell, on an ideal slab, and a missing molecule repeats in every cell. A real layer has a range of gaps, and boundaries and dirt, and can spread aside to make room. A co-reactant can also change it, as by hydrolysing a silane's remaining ligands. So these numbers don't say whether a real film grows. No barrier in a layer has been checked against a measurement. Forty cases on layers were searched again, from another seed and with twice the effort. In r²SCAN+rVV10, 76 bound states moved by 0.06 eV on average (5% of the binding), and three were lower by 0.2 to 0.9 eV. 126 reactions' tops moved by 0.15 eV (13% of their mean distance from the gas's level): 12 were lower by 0.2 to 1.3 eV, and 14 higher by 0.2 to 1.0. So the fastest rate at 250 °C moved over a hundredfold on 17 of 75 faces. Both searches share their potentials and their rules for sites, and can miss the same path. These are calculated steps on ideal slabs, and no forecast of whether or where a film grows, even where the methods agree. A rule that we built on such steps called 22 of 50 published cases of selective deposition rightly (44%), where always saying “no selectivity” gets 25."], "members": [{"member": "SiMe₃(NMe₂) [(dimethylamino)trimethylsilane]", "note": "NiCp₂ → C₁₀H₉Ni* + H*, by C–H scission.", "r²SCAN+rVV10": -2.35, "rev-vdW-DF2": -2.34, "optB88-vdW": -2.18}, {"member": "aniline", "note": "NiCp₂ → C₁₀H₉Ni* + H*, by C–H scission.", "r²SCAN+rVV10": -2.93, "rev-vdW-DF2": -2.89, "optB88-vdW": -2.62}], "agreement": {"margin": 0.1, "all methods": {"on_each_member's_sign": {"agree": 2, "disagree": 0}, "on_each_pair's_order": {"agree": 1, "disagree": 0}}, "rev-vdW-DF2 against r²SCAN+rVV10": {"on_each_member's_sign": {"agree": 2, "disagree": 0}, "on_each_pair's_order": {"agree": 1, "disagree": 0}, "mean_difference": 0.025, "mean_absolute_difference_as_percent_of_the_mean_size": 0.9, "mean_absolute_difference_in_changes_between_members_as_percent_of_their_mean_size": 5.2}, "optB88-vdW against r²SCAN+rVV10": {"on_each_member's_sign": {"agree": 2, "disagree": 0}, "on_each_pair's_order": {"agree": 1, "disagree": 0}, "mean_difference": 0.24, "mean_absolute_difference_as_percent_of_the_mean_size": 9.1, "mean_absolute_difference_in_changes_between_members_as_percent_of_their_mean_size": 24.1}}}]}